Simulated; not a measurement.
{"property": "local vibrational modes of a defect", "host": "silicon", "formula": "Si", "defect": "an interstitial F paired with an interstitial O", "symbol": "F_i–O_i", "charge": "-1", "space_group_of_the_host": "Fd-3m", "series": ["Local modes of an interstitial O paired with another defect, in silicon", "Local modes of F_i–O_i in silicon, by charge", "Local modes of F_i–O_i(-1) across hosts"], "method": "Every value is calculated by DFT, and not measured, in the plane-wave PAW program VASP 6.6.1, and is in the meta-GGA r²SCAN unless it's under another method's name. The cell has 216 sites, on the lattice of r²SCAN in our DFT code, with one mean-value k-point, a cutoff of 500 eV and the PAW files F_GW_new, O_GW_new and Si. Its charge has a uniform background, and its forces no correction for that. Each run began with a rough one in PBEsol, from neutral atoms, whose mismatch in charge can set off a BRMIX warning there. The form and spin that it starts from were the lowest at this charge in HSE06, in a search of many sites, shapes and spins in our DFT code, on an earlier build, in which this charge is stable for some Fermi levels. That leaves out states whose carrier spreads into the host's bands. Such a search misses a lower form in about 4% of cases. r²SCAN relaxed that start, and moved each light atom (O#1 and F#2) by ±0.02 Å along three axes. The other force constants began as the perfect supercell's in r²SCAN, with guessed springs for new bonds. Those that a local mode needs were then calculated, by further moves along it, until at least 95% of it lay along calculated moves. That analysis is by our own code. To compare methods, r²SCAN, the screened hybrid HSE06 and the GGAs PBEsol and RPBE were each set to relax the defect in a cell of 64 sites with one k-point, and to move it there along the highest of those modes, up to three (only the highest of a degenerate set), allowing for a small change in their shape. All keep that one lattice. Each method's own would change its values. There is no dispersion term, spin–orbit coupling, temperature or zero-point expansion of the lattice.", "lab_check": "For modes of heavier atoms, r²SCAN passed a check against 45 measured lines in semiconductors, with none in an oxide. It found no mode for one. Its harmonic values of the rest were 2.0% off on average and 9% at worst, and its changes between defects in one host were 8% off, with the right sign in 269 of the 270 that were over 3%. HSE06 was about 2% off, and PBEsol and RPBE 3 to 4% too low. Over both H and heavier atoms, 45 isotope shifts were 4.6% off. Most of the measured lines were read in abstracts, reviews and tables, and no mode in a gap of the host's bands was among them.", "known_error": "In four defects in silicon, a 2×2×2 k-mesh changed the local modes in this cell by at most 1.3%. But it changed the two of H beside Pt by 6% and 25%, and H beside Ag didn't converge on it, so a defect with a deep level and a soft bond can be much further off. Harder PAW files at 950 eV changed 115 defects' modes by 0.5% on average and 7% at most. Moving every atom changed three defects' by at most 0.2%. A mode near a band's edge can count as local in one cell and not in another, and one can be missed if it's weakly localised, above all in a gap, or if it lies mostly on a displaced neighbour. Under 1,000 cm⁻¹ HSE06's values, which come from its forces, are now and then rough. ", "definitions": "A local mode here lies outside the perfect crystal's phonon bands (over 1% above their top, or in a gap and 2.5% clear of them), and has at least 30% of its kinetic energy on the light atoms and their neighbours. The defect's other atoms may have modes of their own, which are given apart, and only where they were calculated and lie over 2% above the bands. The point group is that of the atoms within about 3 Å of the defect, to 0.05 Å. Modes that it makes degenerate are given as one, at their mean, since the cell's shape and its k-points can split them, and can lower the point group too. Wavenumbers are harmonic unless they're called anharmonic, and are for each element's commonest isotope. Whether a mode shows in infrared absorption or Raman scattering isn't calculated. A light atom's force constants and own wavenumbers are with every other atom held, along its three principal axes, and aren't lines of a spectrum. Its quartiles are those of the wavenumbers among which its kinetic energy along that axis is shared once all atoms move. Inside the host's bands these are rough, since they rest mostly on the perfect crystal's force constants, and are no sharp lines. A small v is a vacancy.", "structure_in_r²SCAN": {"shape": "One O lies between the sites, with 2 Si at 1.65 Å. One F lies between the sites, with 1 Si at 1.83 Å and 1 O at 2.38 Å. Those two atoms are 2.38 Å apart.", "point_group": "Cs", "atoms_Å": {"O#1": "0.000 0.000 0.000", "F#2": "-0.697 0.721 -2.159", "Si#3": "-1.105 1.121 0.480", "Si#4": "0.507 -0.490 -1.492"}, "largest_force_left_eV/Å": 0.004}, "electrons_in_r²SCAN": {"net_spin_μB": 0, "least_gap_within_one_spin_at_the_k_point_eV": 1.06, "energies_of_other_net_spins_above_it_unrelaxed_with_64_sites_and_one_k_point_eV": {"2 μB": 1.24}}, "top_of_the_host's_phonon_bands_in_r²SCAN": "519 cm⁻¹, from the force constants of a perfect cell of 216 sites.", "local_modes": [{"r²SCAN_wavenumber_cm⁻¹": 989, "degeneracy": 1, "lies": "91% above the host's phonon bands", "motion": "O#1 moves to and fro between Si#3 and Si#4, lengthening one distance as it shortens the other: an asymmetric stretch.", "shares_of_its_kinetic_energy": {"O#1": 0.77, "Si#4": 0.12, "Si#3": 0.11}, "moves_for_a_longest_of_1": {"O#1": "-0.53 0.52 0.67", "Si#3": "0.19 -0.20 -0.09", "Si#4": "0.08 -0.08 -0.27"}, "changes_of_bonds_with_those_moves": {"O#1–Si#3": -1.19, "O#1–Si#4": 1.22}, "direction_of_O#1's_move": "7° from a ⟨111⟩ direction", "isotopes_in_r²SCAN": [{"change": "¹⁸O in place of ¹⁶O at O#1", "wavenumber_cm⁻¹": 946, "shift_cm⁻¹": -43.2}], "by_method_with_64_sites_and_one_k_point_cm⁻¹": {"r²SCAN": 1000, "HSE06": 1010, "PBEsol": 955, "RPBE": 951}, "methods'_range_as_%_of_their_mean": 6.0}, {"r²SCAN_wavenumber_cm⁻¹": 668, "degeneracy": 1, "lies": "29% above the host's phonon bands", "shares_of_its_kinetic_energy": {"Si#4": 0.34, "Si#3": 0.33, "O#1": 0.3}, "moves_for_a_longest_of_1": {"O#1": "0.47 -0.50 0.73", "F#2": "-0.04 0.04 -0.12", "Si#3": "-0.53 0.55 0.18", "Si#4": "0.23 -0.22 -0.73"}, "changes_of_bonds_with_those_moves": {"O#1–Si#3": 1.23, "O#1–Si#4": 1.16, "F#2–Si#4": 0.13}, "direction_of_O#1's_move": "11° from a ⟨111⟩ direction", "isotopes_in_r²SCAN": [{"change": "¹⁸O in place of ¹⁶O at O#1", "wavenumber_cm⁻¹": 657, "shift_cm⁻¹": -10.9}], "by_method_with_64_sites_and_one_k_point_cm⁻¹": {"r²SCAN": 669, "HSE06": 678, "PBEsol": 644, "RPBE": 639}, "methods'_range_as_%_of_their_mean": 6.0}], "light_atoms_in_r²SCAN": [{"atom": "O#1", "neighbours_Å": {"Si#3": 1.645, "Si#4": 1.651}, "angle_between_them_°": 132, "principal_axes": [{"axis": "-0.52 0.52 0.67", "force_constant_eV/Å²": 45.2, "own_wavenumber_cm⁻¹": 877, "quartiles_cm⁻¹": [990, 990, 990]}, {"axis": "0.47 -0.49 0.74", "force_constant_eV/Å²": 13.6, "own_wavenumber_cm⁻¹": 480, "quartiles_cm⁻¹": [250, 460, 670]}, {"axis": "0.71 0.70 0.01", "force_constant_eV/Å²": 1.84, "own_wavenumber_cm⁻¹": 177, "quartiles_cm⁻¹": [80, 120, 210]}]}, {"atom": "F#2", "neighbours_Å": {"Si#4": 1.833}, "principal_axes": [{"axis": "0.53 -0.54 0.66", "force_constant_eV/Å²": 8.65, "own_wavenumber_cm⁻¹": 352, "quartiles_cm⁻¹": [250, 320, 460]}, {"axis": "-0.48 0.45 0.76", "force_constant_eV/Å²": 5.56, "own_wavenumber_cm⁻¹": 282, "quartiles_cm⁻¹": [200, 250, 320]}, {"axis": "0.70 0.72 0.02", "force_constant_eV/Å²": 3.22, "own_wavenumber_cm⁻¹": 215, "quartiles_cm⁻¹": [150, 200, 260]}]}], "bonds_by_method_with_64_sites_and_one_k_point_Å": {"mean from O#1 to Si#3 and Si#4": {"r²SCAN": 1.645, "HSE06": 1.643, "PBEsol": 1.661, "RPBE": 1.665}, "F#2–Si#4": {"r²SCAN": 1.845, "HSE06": 1.843, "PBEsol": 1.875, "RPBE": 1.933}}, "host_crystal": {"primitive_cell_Å": ["0.0000 2.7221 -2.7221", "-2.7221 -2.7221 0.0000", "0.0000 2.7221 2.7221"], "supercell_matrices": {"216 sites": [[-3, -6, -3], [-3, 0, 3], [-3, 0, -3]], "64 sites": [[-2, -4, -2], [-2, 0, 2], [-2, 0, -2]]}}, "run_times": ["r²SCAN relaxation, force constants and local modes, in VASP, in the main cell (218 atoms): 5,605 s on 32 vCPUs (AMD EPYC).", "r²SCAN relaxation and displacements, in VASP, in the small cell (66 atoms): 695 s on 16 vCPUs (Intel Xeon).", "HSE06 relaxation and displacements, in VASP, in the small cell (66 atoms): 1,097 s on 16 vCPUs (AMD EPYC).", "PBEsol relaxation and displacements, in VASP, in the small cell (66 atoms): 238 s on 16 vCPUs (AMD EPYC).", "RPBE relaxation and displacements, in VASP, in the small cell (66 atoms): 350 s on 16 vCPUs (Intel Xeon).", "r²SCAN single point at another spin, in VASP, in the small cell (66 atoms): 78 s on 16 vCPUs (AMD EPYC)."]}